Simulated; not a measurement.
{"property": "binding of a point defect to a dislocation", "host": "W", "host_structure": "bcc", "dislocation": "⟨100⟩ edge dislocation", "burgers_vector": "⟨100⟩, 3.15 Å long", "line": "⟨011⟩", "glide_plane": "{011}", "defect": "Ag in place of W", "series": ["Substitutes for W, and its vacancy, at the ⟨100⟩ edge dislocation in W, by defect", "Ag in place of W at the dislocations of W, by dislocation", "Substitutional Ag at the ⟨100⟩ edge dislocation in bcc elements, by host"], "definition": "The defect's energy in the perfect crystal less that at its best place found at the core, each over the same cell without it, so that a positive value means attraction. The defect is defined by the atoms added and removed, and may take any shape.", "cell": "A periodic cell of 588 atoms, 8.9 Å long along the line, has two straight dislocations of opposite sign. Each lies 20 Å from the nearest other, and the cell was strained to cancel its mean normal stresses across the line, which leaves shear stresses of up to 0.7 GPa. One dislocation takes the defect.", "method": "Plane-wave PAW DFT in our DFT code, at 0 K, with no vibrations or spin–orbit coupling. Every run has a cutoff of 330 eV (the middle of its fade, and below the program's default for many elements), with our DFT code's larger frozen core for W, and Gaussian smearing of 0.25 eV. PBEsol relaxed the structures, at its own lattice. The values in r²SCAN and RPBE are single points on those, scaled to each one's own volume. Each supercell's energy follows our DFT code's search for lower electronic states, magnetic ones included. The reference is a perfect supercell of 252 atoms with the same length along the line. Forces are under 0.02 eV/Å, with the atoms over 11 Å across the line from the defect held, on a 1×1×2 k-mesh that is shifted by a quarter step. Half-shifted meshes of 2×2×7 and 3×3×7 in the two cells, run from the same moments with no new search, change PBEsol's binding by -0.04 eV, which is added to each method's value. They also decide between places within 0.08 eV.", "search": "At the core the learned potential PET-MAD made 47 relaxations, from unlike sites and from random leaps. DFT relaxed 4 structures: the lowest of those and some sites picked for their strain or bonding. The perfect crystal was searched likewise, with 1 in DFT.", "known_errors": "This kind of calculation narrowly missed its check against measurements. r²SCAN gave 9 of 13 bindings within a factor of 1.5 (median error 18%), while H in Al, N in Fe, O in Ta and Ag in Al were 36 to 70% too weak. Differences between like cases had 13 of 16 signs right, but a median error of 53%, where 50% was allowed. That covers only the hosts Al, Fe, Ni, Cu, Ag, Ta and W. In a test with embedded-atom potentials, this cell bound a vacancy 3% more strongly in W and 0% more strongly in Fe than a cell over twice as wide. In 5 DFT repeats, a line at least half as long again changed the binding by 0.015 eV (3%) on average. In 11 random cases, a search twice as wide and from another seed changed none by over 0.03 eV (3%). On nine bindings in Al, Cu, Mo and W, eight of them in smaller cells, r²SCAN in VASP differed by 0.012 eV (2%) on average, and by at most 0.035 eV (9%). On 27 in Al, Nb and Ta it differed by 0.029 eV (4%) on average, and most for Fe, whose moments differed too: by 0.12 eV (14%) in Ta, and by 0.23 eV in Nb, where our DFT code found no binding. In 58 tests of r²SCAN, PBEsol and RPBE on small cells, these settings gave forces within 0.5% of those at 600 eV with the default cores.", "binding_energy_eV": {"PBEsol": 1.67, "r²SCAN": 1.76, "RPBE": 1.68}, "agreement": "All find attraction. They span 0.09 eV, or 5% of their mean size.", "by_place": {"about": "PBEsol's binding at each unlike place that it relaxed, on the relaxations' mesh, plus the finer meshes' change of the best place's binding. So the other rows can be 0.1 eV off.", "columns": ["x from the core's middle (Å)", "y", "the clean site's volume (% over the crystal's)", "nearest atoms", "binding (eV)"], "rows": [[0.8, 1.2, 24.5, "9 W at 2.64–3.20 Å", 1.67], [-0.8, 3.0, 18.6, "12 W at 2.88–3.12 Å", 1.45], [0.8, -1.2, -5.7, "9 W at 2.59–2.78 Å", 1.35], [16.0, -0.6, -0.1, "14 W at 2.76–3.15 Å", -0.02, "between the dislocations"]]}, "structures_in_PBEsol": {"about": "Of the main states. Atoms are given in Å from the guest, with z along the line, and at the core y normal to {011}. The crystal's nearest neighbours are 2.73 Å apart. A Löwdin charge depends on its basis, and suits only a comparison of the two places.", "clean_core": {"atoms_unlike_the_crystal's_by_common_neighbour_analysis_in_4.46_ang_of_line": {"other": 10}}, "at_the_core": {"ang_from_the_core's_middle": 1.5, "side": "away from the extra half-plane (stretched)", "clean_site's_Voronoi_volume_percent_over_the_crystal's": 24.5, "nearest_atoms": "9 W at 2.64–3.20 Å", "ang_off_its_site": 0.68, "host_atoms_that_moved_over_0.3_bonds": 0, "Lowdin_charge_e": 0.52, "moment_added_to_the_cell_muB": 0.0, "atoms": ["Ag 0.00 0.00 0.00", "W -0.01 -2.64 0.00", "W -1.90 2.00 0.00", "W 1.94 1.97 0.00", "W 0.01 1.86 2.20", "W 0.01 1.86 -2.20", "W 2.30 -0.10 2.22", "W 2.30 -0.10 -2.22", "W -2.29 -0.04 2.24", "W -2.28 -0.04 -2.25", "W 1.36 -2.50 2.25", "W 1.36 -2.50 -2.25", "W -1.42 -2.50 2.22", "W -1.42 -2.50 -2.22", "W -2.82 -2.32 0.00", "W 2.80 -2.36 0.00", "W -3.94 0.01 0.00", "W 3.95 -0.04 0.00", "W 0.00 4.08 0.00"]}, "in_the_perfect_crystal": {"nearest_atoms": "14 W at 2.77–3.13 Å", "ang_off_its_site": 0.0, "host_atoms_that_moved_over_0.3_bonds": 0, "Lowdin_charge_e": 0.62, "moment_added_to_the_cell_muB": 0.0, "atoms": ["Ag 0.00 0.00 0.00", "W 1.60 -2.26 0.00", "W -1.60 0.00 -2.27", "W -1.60 2.27 0.00", "W 1.60 0.00 2.27", "W -1.60 -2.27 0.00", "W 1.60 0.00 -2.27", "W 1.60 2.27 0.00", "W -1.60 0.00 2.27", "W 0.00 2.21 -2.21", "W 0.00 -2.21 -2.21", "W -3.13 0.00 0.00", "W 0.00 -2.21 2.21", "W 3.13 0.00 0.00", "W 0.00 2.21 2.21"]}}, "run_times": ["PBEsol relaxation of the host alone in the dipole's cell, with a search for lower electronic states, in our DFT code (588 atoms): 131 s on one H200.", "a search of a defect's sites and shapes, with the learned potential PET-MAD, 2 runs (252 to 588 atoms): 70 to 138 s each on 16 vCPUs (Intel Xeon).", "PBEsol relaxation of the defect in the dipole's cell, with a search for lower electronic states, in our DFT code, 4 runs (588 atoms): 116 to 146 s each on one H100.", "PBEsol single point of the host alone in the dipole's cell, on a finer mesh, in our DFT code (588 atoms): 66 s on one H200.", "PBEsol single point of the defect in the dipole's cell, on a finer mesh, in our DFT code (588 atoms): 69 s on one H100.", "r²SCAN single point of the defect in the dipole's cell, with a search for lower electronic states, in our DFT code (588 atoms): 200 s on one H100.", "r²SCAN single point of the host alone in the dipole's cell, with a search for lower electronic states, in our DFT code (588 atoms): 182 s on one H200.", "RPBE single point of the defect in the dipole's cell, with a search for lower electronic states, in our DFT code (588 atoms): 108 s on one H100.", "RPBE single point of the host alone in the dipole's cell, with a search for lower electronic states, in our DFT code (588 atoms): 100 s on one H200.", "PBEsol relaxation of the host alone in the perfect supercell, with a search for lower electronic states, in our DFT code (252 atoms): 553 s on 16 vCPUs (AMD EPYC).", "PBEsol relaxation of the defect in the perfect supercell, with a search for lower electronic states, in our DFT code (252 atoms): 27 s on one H100.", "PBEsol single point of the host alone in the perfect supercell, on a finer mesh, in our DFT code (252 atoms): 38 s on one H200.", "PBEsol single point of the defect in the perfect supercell, on a finer mesh, in our DFT code (252 atoms): 29 s on one H100.", "r²SCAN single point of the defect in the perfect supercell, with a search for lower electronic states, in our DFT code (252 atoms): 37 s on one H100.", "r²SCAN single point of the host alone in the perfect supercell, with a search for lower electronic states, in our DFT code (252 atoms): 1,137 s on 16 vCPUs (AMD EPYC).", "RPBE single point of the defect in the perfect supercell, with a search for lower electronic states, in our DFT code (252 atoms): 23 s on one H100.", "RPBE single point of the host alone in the perfect supercell, with a search for lower electronic states, in our DFT code (252 atoms): 642 s on 16 vCPUs (AMD EPYC)."]}